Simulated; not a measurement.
{"formula": "Sc4Ga5Al", "space_group": "P4/m", "property": "plasma frequency and Fermi velocity", "method": {"name": "r²SCAN", "program": "The DFT code and BoltzTraP2 26.3.1", "known_error": "In our tests on 28 metals, its plasma frequencies missed the measured ones by 13% in the median and were mostly too high, most of all in the magnets Fe and FeSn, at 1.7 and 2.6 times the measured."}, "notes": ["BoltzTraP2 interpolated the bands from 1122 irreducible k-points. The sums over the Fermi surface are at 300 K, without spin–orbit coupling. The plasma frequency is Drude's, unscreened. All electrons are taken to have one mean free path λ, which isn't calculated. Correlations that make electrons heavier are left out."], "values": {"plasma_frequency_eV": 3.63, "rms_fermi_velocity_1e5_m_per_s": 4.55, "resistivity_times_mean_free_path_1e-16_ohm_m2": 17.8, "lowest_plasma_frequency_eV": 3.55, "highest_plasma_frequency_eV": 3.68, "resistivity_times_mean_free_path_along_best_axis_1e-16_ohm_m2": 17.4, "resistivity_times_mean_free_path_along_worst_axis_1e-16_ohm_m2": 18.1}, "structure": {"cell": {"a": 6.68, "c": 4.151}, "sites": [["Sc", "4j", 0.1709, 0.3288, 0], ["Ga", "1b", 0, 0, 0.5], ["Ga", "4k", 0.1317, 0.6312, 0.5], ["Al", "1d", 0.5, 0.5, 0.5]], "relaxed_in": "r²SCAN", "starting_structure": "a guess, made by putting other elements into another crystal's structure, and relaxing or resizing it with learned potentials"}, "ground_state": {"method": "r²SCAN", "program": "dft", "energy_above_hull_meV_per_atom": 2, "magnetic_order": "none"}, "notes_on_the_results": {"notes": ["The plasma frequency is 3.68 eV in the ab plane and 3.55 along c, with a root mean square of 3.63. On their own k-mesh, these sums have 0.45 states per eV and atom at the Fermi level.", "The resistivity times λ is 18.1 × 10⁻¹⁶ Ω m² in the ab plane and 17.4 along c, with a harmonic mean of 17.8."]}, "run_times": {"this_property": ["r²SCAN single point with band energies (10 atoms, 250 k-points, bands at 63 k-points): 17 s on 4 vCPUs (AMD EPYC).", "r²SCAN single point with band energies, 6 runs (10 atoms, 250 k-points): from 8 s (bands at 156 k-points) to 24 s (bands at 1,122 k-points) on 16 vCPUs (AMD EPYC), summing to 88 s.", "BoltzTraP2, band interpolation and Boltzmann transport, 4 runs (10 atoms, 7 bands): from 3 s (63 irreducible k-points) to 11 s (1,122 irreducible k-points) on 4 vCPUs (AMD EPYC), summing to 24 s.", "Together these used 26 vCPU-minutes."]}}